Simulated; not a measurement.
{"title": "Diffusion of P through β-Ta, as an interstitial", "series": ["Light impurities in β-Ta, between the sites", "P in elemental metals, between the sites"], "method": "Plane-wave PAW DFT in VASP 6.6.1, in a neutral periodic cell of the ideal crystal, of fixed size, with no spin–orbit coupling. The supercells have no spin, though PBEsol tested the guest's main structures for a moment. The learned potentials PET-OMat-S 1.0 and PET-MAD-S 1.6 proposed structures and shaped the optimiser's steps, and give none of the values. r²SCAN relaxed them with quicker settings: a coarse 2×2×2 k-mesh, a smearing of 0.2 eV, a cutoff of 400 eV, and softer PAW datasets, some with fewer semicore shells. Those also gave the guest's force constants, by central differences with the host held still. Its final energies are single points at 500 eV, with the recommended or harder datasets, on a 4×4×4 mesh in the coarse mesh's density (Harris's energy), extrapolated from a smearing of 0.1 eV to none. For those each structure was given any symmetry that it had within 0.1 Å, and stretched to those datasets' lattice, which was relaxed at 800 eV. r²SCAN+rVV10, PBEsol and RPBE gave single points at those structures on the coarse mesh, stretched to each one's own lattice (for r²SCAN+rVV10 only to first order, by the pressure), and take r²SCAN's correction for the mesh and its force constants. Each relaxed its own gases and elements.", "search": "Between them the potentials found 23 forms and tried 116 paths. r²SCAN's runs on those that could matter numbered 41 for single points, 2 for relaxations and 10 for searches for saddles. Each new saddle that converged was followed down to its ends. Twenty random cases were searched again, harder and from another seed but with the same potentials. They gave no path that was over 0.02 eV (1%) lower. The guest may push out a host atom that stays near, but the crystal has no other defect. In a real film, grain boundaries are often much faster than the lattice.", "definitions": "A migration barrier is the highest saddle of the lowest path found on which the guest can travel without end in those directions, over its lowest form. Directions are on the conventional cell's three axes. The diffusivity is a lone interstitial's, from harmonic transition-state theory for each hop found, summed over the crystal's network of them. It counts only the guest's own vibrations, and leaves out the host's, tunnelling, recrossing, expansion, melting and changes of phase. The theory fails where a barrier is under a few kT, and an error of 0.1 eV is 0.75 decades at 400 °C. The activation energy and D₀ are those of the tangent to ln D against 1/kT. The permeability is the interstitials' steady flux times a film's thickness, with 1 bar of each named gas on one side and no guest on the other. It assumes a dilute solution, surfaces in equilibrium with the gases, and that no compound of the guest forms, so under a reactive gas it's only a coefficient, to be scaled down to the guest's real activity. A relaxation volume is the defect's swelling of the crystal at a fixed shape: the rise in the cell's pressure times its volume, over the bulk modulus for an even scaling of the perfect crystal. A free crystal's can differ much where the crystal is anisotropic or its atoms shift under pressure, and a small one even in sign. The strain energy is roughly what the even swelling would release, and hasn't been taken off.", "known_errors": "We found no sound measurement for this sort of guest and host, so these values are unchecked. In tests, a still finer mesh moved barriers by up to 0.04 eV (3%) in eight cases, harder datasets at 600 eV by up to 0.01 eV (1%) in six, and a self-consistent density by as much in five. The fine mesh's own correction can be 0.2 eV (about 10%), so the path that the coarse one chose may not be quite the lowest. The cell's size wasn't tested. Relaxation volumes come from the coarse mesh, and were up to 12% off for five interstitials, and probably about 20% for copper's vacancy, though one doubtful test gave 50%. A hop that seemed to lie well under the highest had only one single point, which can miss its top.", "host": {"name": "β-Ta", "structure": "σ type (the β phase)", "space_group": "P4_2/mnm (136)", "r²SCAN lattice constants, Å": [10.221, 10.221, 5.308], "r²SCAN bulk modulus, under a uniform stretch with no relaxation, GPa": 206, "supercell": "120 sites, about 14 Å or more from their images"}, "traps": "In r²SCAN, a vacancy binds this guest by 4.07 eV. With vacancies in equilibrium, r²SCAN has only about 10^-8 of the guests as interstitials at 400 °C. So a measured diffusivity would be that much lower, unless the guest moves faster with vacancies, which wasn't calculated. Such traps lower the effective diffusivity, but not the steady permeation by interstitials.", "values": {"migration barrier in all three dimensions, eV": {"static": {"r²SCAN": 1.35, "r²SCAN+rVV10": 1.37, "PBEsol": 1.29, "RPBE": 1.22}, "with zero-point energies": {"r²SCAN": 1.33, "r²SCAN+rVV10": 1.35, "PBEsol": 1.27, "RPBE": 1.21}}, "agreement": "r²SCAN, r²SCAN+rVV10, PBEsol and RPBE put the lowest static barrier from 1.22 to 1.37 eV, a spread of 11% of r²SCAN's value.", "diffusivity in the fastest direction": {"direction, in r²SCAN at 400 °C": "within the (0 0 1) plane", "log₁₀ D, with D in m²/s": {"100 °C": {"r²SCAN": -24.1, "r²SCAN+rVV10": -24.4, "PBEsol": -23.4, "RPBE": -22.4}, "400 °C": {"r²SCAN": -16.0, "r²SCAN+rVV10": -16.2, "PBEsol": -15.6, "RPBE": -15.1}, "800 °C": {"r²SCAN": -12.3, "r²SCAN+rVV10": -12.4, "PBEsol": -12.0, "RPBE": -11.7}}, "activation energy at 400 °C, eV": {"r²SCAN": 1.34, "r²SCAN+rVV10": 1.36, "PBEsol": 1.29, "RPBE": 1.22}, "log₁₀ D₀ at 400 °C, with D₀ in m²/s": {"r²SCAN": -6.0, "r²SCAN+rVV10": -6.0, "PBEsol": -6.0, "RPBE": -6.0}}, "diffusivity in the slowest direction": {"direction, in r²SCAN at 400 °C": "along [0 0 1]", "log₁₀ D, with D in m²/s": {"100 °C": {"r²SCAN": -24.7, "r²SCAN+rVV10": -24.9, "PBEsol": -23.9, "RPBE": -23.0}, "400 °C": {"r²SCAN": -16.6, "r²SCAN+rVV10": -16.7, "PBEsol": -16.2, "RPBE": -15.7}, "800 °C": {"r²SCAN": -12.8, "r²SCAN+rVV10": -12.9, "PBEsol": -12.6, "RPBE": -12.3}}, "activation energy at 400 °C, eV": {"r²SCAN": 1.34, "r²SCAN+rVV10": 1.36, "PBEsol": 1.29, "RPBE": 1.22}, "log₁₀ D₀ at 400 °C, with D₀ in m²/s": {"r²SCAN": -6.5, "r²SCAN+rVV10": -6.5, "PBEsol": -6.5, "RPBE": -6.5}}, "log₁₀ of the permeability in the fastest direction, in atoms m⁻¹ s⁻¹": {"under P₂": {"100 °C": {"r²SCAN": 18.6, "r²SCAN+rVV10": 20.5, "PBEsol": 20.9, "RPBE": 14.3}, "400 °C": {"r²SCAN": 18.0, "r²SCAN+rVV10": 19.1, "PBEsol": 19.3, "RPBE": 15.6}, "800 °C": {"r²SCAN": 17.8, "r²SCAN+rVV10": 18.4, "PBEsol": 18.6, "RPBE": 16.3}}, "under PH₃ and H₂": {"100 °C": {"r²SCAN": 12.3, "r²SCAN+rVV10": 14.1, "PBEsol": 13.2, "RPBE": 10.1}, "400 °C": {"r²SCAN": 16.9, "r²SCAN+rVV10": 18.0, "PBEsol": 17.5, "RPBE": 15.7}, "800 °C": {"r²SCAN": 19.2, "r²SCAN+rVV10": 19.9, "PBEsol": 19.5, "RPBE": 18.5}}}}, "the lowest form, in r²SCAN": {"form": "The guest lies 1.65 Å from the nearest site, which is one of Ta.", "guest's nearest atoms' distances, Å": {"Ta": [2.25, 2.27, 2.52, 2.53, 2.53, 2.56, 2.56]}, "guest's Bader charge, e": -1.65, "guest's Bader volume, Å³": 16.5, "quanta of the guest's vibrations, meV": [40, 41, 71], "relaxation volume, Å³": 16.0, "strain energy of the fixed cell, eV": 0.07, "atoms around the guest (x y z from it, Å)": "Ta 1.48 -1.48 0.83; Ta -1.44 1.44 -1.00; Ta -1.15 1.15 1.92; Ta -1.56 -1.87 0.69; Ta 1.87 1.56 0.69; Ta -0.45 -1.53 -2.00; Ta 1.53 0.45 -2.00; Ta -3.66 0.25 0.53"}, "the highest saddle for travel in all three dimensions, in r²SCAN": {"on a hop in which": "the guest moves 1.52 Å", "form": "The guest lies 1.59 Å from the nearest site, which is one of Ta.", "guest's nearest atoms' distances, Å": {"Ta": [2.28, 2.36, 2.36, 2.36, 2.41]}, "guest's Bader charge, e": -1.51, "guest's Bader volume, Å³": 16.9, "quanta of the guest's vibrations across the path, meV": [55, 58], "relaxation volume, Å³": 18.3, "strain energy of the fixed cell, eV": 0.1, "atoms around the guest (x y z from it, Å)": "Ta 1.58 -0.40 1.60; Ta -2.14 -0.91 -0.35; Ta 0.85 -1.44 -1.67; Ta -0.99 1.80 1.17; Ta 0.14 1.58 -1.81; Ta -1.74 -0.84 2.37; Ta 1.88 2.33 1.14; Ta 0.41 -3.00 1.11; Ta 2.78 0.73 -1.55"}, "path": {"about": "These hops can be repeated without end, with any steps between forms that differ by under 0.35 Å, which are taken to have no barrier and aren't listed. Energies here are r²SCAN's with the quicker settings, which can be 0.1 eV or more off, over form A, which is the lowest. A form with no energy wasn't fully relaxed in DFT, and its shape may be a learned potential's.", "forms": {"A": {"energy, eV": 0.0, "form": "The guest lies 1.65 Å from the nearest site, which is one of Ta.", "guest's nearest atoms' distances, Å": {"Ta": [2.25, 2.27, 2.52, 2.53, 2.53, 2.56, 2.56]}}, "B": {"energy, eV": null, "form": "The guest lies 1.53 Å from the nearest site, which is one of Ta. Site with no atom of its own within 0.7 Å: Ta (1.5 Å from the guest). An atom of Ta (2.3 Å from the guest) lies off the sites, or shares one.", "guest's nearest atoms' distances, Å": {"Ta": [2.25, 2.25, 2.42, 2.51, 2.51, 2.64, 2.75]}}, "C": {"energy, eV": null, "form": "The guest lies 1.64 Å from the nearest site, which is one of Ta.", "guest's nearest atoms' distances, Å": {"Ta": [2.24, 2.25, 2.42, 2.42, 2.62, 2.63, 2.64]}}, "D": {"energy, eV": null, "form": "The guest lies 1.45 Å from the nearest site, which is one of Ta. Site with no atom of its own within 0.7 Å: Ta (1.4 Å from the guest). An atom of Ta (2.2 Å from the guest) lies off the sites, or shares one.", "guest's nearest atoms' distances, Å": {"Ta": [2.25, 2.38, 2.38, 2.44, 2.45, 2.78, 2.8]}}}, "hops": [{"from": "A", "to": "B", "top, eV": null, "note": "No saddle was shown to join these forms. The path is a learned potential's or a straight one, which DFT checked only by single points."}, {"from": "B", "to": "C", "in which": "the guest moves 1.52 Å", "top, eV": 1.3}, {"from": "C", "to": "D", "in which": "the guest moves 0.79 Å", "top, eV": 0.98}, {"from": "D", "to": "C", "in which": "the guest moves 0.82 Å", "top, eV": 0.99}, {"from": "C", "to": "B", "in which": "the guest moves 1.52 Å", "top, eV": 1.3}, {"from": "B", "to": "A", "top, eV": null, "note": "No saddle was shown to join these forms. The path is a learned potential's or a straight one, which DFT checked only by single points."}]}, "run_times": ["a perfect crystal, relaxed in r²SCAN in VASP, 3 runs (1 to 30 atoms): 60 to 4,807 s each on 32 vCPUs (AMD EPYC).", "a perfect crystal, relaxed in PBEsol in VASP, 2 runs (1 to 30 atoms): 65 to 2,966 s each on 32 vCPUs (AMD EPYC, Intel Xeon).", "a perfect crystal, relaxed in RPBE in VASP, 2 runs (1 to 30 atoms): 53 to 4,966 s each on 32 vCPUs (AMD EPYC, Intel Xeon).", "a perfect crystal, relaxed in r²SCAN+rVV10 in VASP, 2 runs (1 to 30 atoms): 73 to 3,848 s each on 32 vCPUs (AMD EPYC).", "a reference gas, relaxed in r²SCAN in VASP, with its vibrations, 3 runs (2 to 4 atoms): 186 to 377 s each on 16 vCPUs (AMD EPYC).", "a reference gas, relaxed in PBEsol in VASP, with its vibrations, 3 runs (2 to 4 atoms): 65 to 195 s each on 16 vCPUs (AMD EPYC, Intel Xeon).", "a reference gas, relaxed in RPBE in VASP, with its vibrations, 3 runs (2 to 4 atoms): 90 to 153 s each on 16 vCPUs (AMD EPYC).", "a reference gas, relaxed in r²SCAN+rVV10 in VASP, with its vibrations, 3 runs (2 to 4 atoms): 446 to 859 s each on 16 vCPUs (AMD EPYC).", "single points in r²SCAN and r²SCAN+rVV10 in VASP, with Bader charges by critic2, and r²SCAN's levels on the fine mesh, 4 runs (120 to 121 atoms): 6,103 to 11,525 s each on 32 vCPUs (AMD EPYC, Intel Xeon).", "a PBEsol single point in VASP, on the coarse mesh, 4 runs (120 to 121 atoms): 1,162 to 1,603 s each on 16 vCPUs (AMD EPYC).", "a RPBE single point in VASP, on the coarse mesh, 4 runs (120 to 121 atoms): 1,341 to 1,374 s each on 16 vCPUs (AMD EPYC).", "a search for forms and paths with the learned potential PET-OMat-S 1.0, which only proposes structures (121 atoms): 783 s on 8 vCPUs (AMD EPYC).", "a search for forms and paths with the learned potential PET-MAD-S 1.6, which only proposes structures (121 atoms): 1,511 s on 8 vCPUs (AMD EPYC).", "the choice of the next runs, with any further paths from the learned potential PET-OMat-S 1.0, 11 runs: 2 to 499 s each on 4 vCPUs (AMD EPYC, Intel Xeon).", "a r²SCAN single point in VASP, to screen a proposed structure, 41 runs (121 atoms): 1,122 to 4,423 s each on 16 vCPUs (AMD EPYC, Intel Xeon).", "a r²SCAN relaxation in VASP, with the guest's force constants, 2 runs (121 atoms): 6,521 to 8,070 s each on 32 vCPUs (AMD EPYC).", "a r²SCAN search for a saddle in VASP, with the guest's force constants and a descent to its ends, 7 runs (121 atoms): 4,546 to 15,695 s each on 32 vCPUs (AMD EPYC, Intel Xeon).", "a r²SCAN search for a saddle in VASP, from an elastic band, with the guest's force constants and a descent to its ends, 3 runs (121 atoms): 11,649 to 26,906 s each on 32 vCPUs (AMD EPYC).", "PBEsol single points in VASP, with and without spin, 2 runs (121 atoms): 2,892 to 2,915 s each on 16 vCPUs (AMD EPYC)."]}